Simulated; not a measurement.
{"material": "R-3m LaCuO₂(01-12) on P6₃/mmc WS₂(0001)", "family": "junctions of semiconductors and insulators", "design": {"substrate": "WS2", "film": "LaCuO2", "fit": 1}, "method": "One abrupt interface between two stoichiometric slabs in vacuum, at 0 K, with the film strained to the substrate. Indices are on the axes of each space group's standard setting. Each crystal was relaxed beforehand in r²SCAN+rVV10 in VASP. The learned potential PET-MAD ranked its faces and endings, and with D3 chose the arrangement, and but for magnetic metals and some other magnets set the film's thinning and inner displacements and each slab's far face, which DFT holds as they are. r²SCAN+rVV10 in our DFT code (PAW, 480 eV, dipole correction) relaxed up to 6 Å on each side of the interface, and the same atoms of each slab alone, for up to three pairs of endings. The values are those of the pair with the highest work of separation less the cost of its two cuts, which is the potential's less what the bare slabs gain in DFT. Band edges are those of the unstrained bulk crystals in HSE06, plus any spin–orbit shift from r²SCAN in VASP, lined up by the atoms' potentials in each slab's middle, and followed to the interface along any field there.", "check_against_measurements": {"summary": "The valence offsets were compared with published measurements on 103 pairs, whatever face was measured, and the conduction offsets on 40, many of them derived from measured gaps. They were 0.91 and 0.93 eV off (root mean square). Half of the valence offsets were within 0.38 eV, but 19 missed by over 1 eV, and the worst by 3.9 eV. Sorted afterwards, those with a face that is said to be made neutral by a partly filled plane, or with a warning of a field, did no better than predicting no change, and those with a gap of over 6 eV were about 1.2 eV off. The work and the dipole are unchecked. About a fifth of the library was added after this comparison: most of its magnets, ordered alloys and semimetals, every crystal of over 24 atoms, and those with Pr, Nd or a noble gas.", "properties": {"valence offset": {"bar": "missed, with a mean error in a change of 0.92 eV, against a bar of 0.35 and 1.76 for predicting no change", "least_change_taken_as_resolved": "0.95 eV"}, "conduction offset": {"bar": "missed, with a mean error in a change of 0.70 eV, against a bar of 0.35 and 1.42 for predicting no change", "least_change_taken_as_resolved": "0.95 eV"}}}, "known_limit": "Our DFT code often warns that a k-mesh, which is shifted off Γ, lacks the crystal's symmetry. For 107 bulk crystals with that warning, the HSE06 gaps were within 0.1 eV of VASP's. Its effect on the slabs is untested.", "warnings": ["Nothing tests how far the two crystals would react in time, or whether this interface could be grown. Other faces, endings or oxygen contents can give very different values."], "substrate": {"formula": "WS2", "space_group": "P6_3/mmc", "lattice_lengths_A": [3.167, 3.167, 12.419], "face": "(0001)", "cells_in_the_ending": 1, "outer_planes_before_relaxing": "S, W at 1.6 Å", "on_the_relaxed_bare_face": "each element's outermost atom lies at a depth of 0.0 Å for S and 1.6 Å for W", "hse06_gap_eV": 1.5, "r2scan_rvv10_gap_without_spin_orbit_coupling_eV": 1.11, "spin_orbit_coupling_included": true, "bare_ionisation_energy_eV": 5.46, "bare_electron_affinity_eV": 3.95}, "film": {"formula": "LaCuO2", "space_group": "R-3m", "lattice_lengths_A": [3.832, 3.832, 16.906], "face": "(01-12)", "cells_in_the_ending": 1, "outer_planes_before_relaxing": "O, LaCu at 0.7 Å, O at 1.3 Å", "on_the_relaxed_bare_face": "each element's outermost atom lies at a depth of 0.0 Å for O, 0.5 Å for La and 0.5 Å for Cu", "note": "The lattice lengths are the unstrained crystal's, and the bare levels the strained film's.", "hse06_gap_eV": 3.82, "r2scan_rvv10_gap_without_spin_orbit_coupling_eV": 2.72, "spin_orbit_coupling_included": true, "bare_ionisation_energy_eV": 5.22, "bare_electron_affinity_eV": 1.4}, "fit": "3 cells of LaCuO₂(01-12) on 8 of WS₂(0001), with [01-1-1] along [11-20], in 69.5 Å² and 168 atoms; the film is strained by +4.6% and −4.5% in the plane and −0.6% along its normal", "values": {"valence_offset_eV": -0.07, "conduction_offset_eV": 2.24, "work_of_separation_J_per_m2": 0.43, "shortest_distance_across_A": 2.98, "interface_dipole_eV": -0.31, "alignment": "between types I and II, as the two valence edges are nearly level"}, "standard_errors": {}, "definitions": {"valence_offset_eV": "The film's valence edge less the substrate's.", "conduction_offset_eV": "The film's conduction edge less the substrate's.", "work_of_separation_J_per_m2": "The energy to part the interface into two relaxed slabs, with the film still strained.", "shortest_distance_across_A": "The shortest distance between an atom of the substrate and one of the film.", "interface_dipole_eV": "How far joining raises the film's levels against the substrate's, from where a common vacuum level puts them."}, "search": ["the learned potential PET-MAD, with D3's dispersion, relaxed 32 placings, and has a work of separation of 0.68 J/m² for this one", "WS₂ ends, before relaxing and in one cell of its face, in S, W at 1.6 Å", "LaCuO₂ ends, before relaxing and in one cell of its face, in O, LaCu at 0.7 Å, O at 1.3 Å"], "other_endings": [], "bonding": "shortest distance across 2.98 Å (O–S, the film's atom first); contacts within 1.17 times their covalent radii and 0.7 Å of both atoms' shortest: La–S 4.3 per nm² at 3.24–3.41 Å", "structure": {"cell_A": [[6.335, 0.0, 0.0], [0.0, 10.972, 0.0], [0.0, 0.0, 53.76]], "symbols": "S W S S W S S W S S W S S W S S W S S W S S W S S W S S W S S W S S W S S W S S W S S W S S W S S W S S W S S W S S W S S W S S W S S W S S W S S W S S W S S W S S W S S W S S W S S W S S W S O La Cu O O La Cu O O La Cu O O La Cu O O La Cu O O La Cu O O La Cu O O La Cu O O La Cu O O La Cu O O La Cu O O La Cu O O La Cu O O La Cu O O La Cu O O La Cu O O La Cu O O La Cu O", "substrate_atoms": 96, "positions_from_the_learned_potential_A": [[1.58, 0.91, 6.77], [6.33, 1.83, 8.33], [1.58, 0.91, 9.89], [-0.0, 1.83, 12.94], [1.58, 0.91, 14.51], [-0.0, 1.83, 16.07], [1.58, 0.91, 19.15], [-0.0, 1.83, 20.72], [1.58, 0.91, 22.28], [6.31, 1.83, 25.33], [1.57, 0.91, 26.88], [6.31, 1.81, 28.44], [4.75, 0.91, 6.77], [3.17, 1.83, 8.33], [4.75, 0.91, 9.89], [3.17, 1.83, 12.94], [4.75, 0.91, 14.51], [3.17, 1.83, 16.07], [4.75, 0.91, 19.15], [3.17, 1.83, 20.72], [4.75, 0.91, 22.28], [3.16, 1.82, 25.32], [4.73, 0.91, 26.88], [3.14, 1.81, 28.46], [3.17, 3.66, 6.77], [1.58, 4.57, 8.33], [3.17, 3.66, 9.89], [1.58, 4.57, 12.94], [3.17, 3.66, 14.51], [1.58, 4.57, 16.07], [3.17, 3.66, 19.15], [1.58, 4.57, 20.72], [3.17, 3.66, 22.28], [1.57, 4.57, 25.33], [3.15, 3.64, 26.89], [1.57, 4.55, 28.46], [1.58, 6.4, 6.77], [6.33, 7.31, 8.33], [1.58, 6.4, 9.89], [-0.0, 7.31, 12.94], [1.58, 6.4, 14.51], [-0.0, 7.31, 16.07], [1.58, 6.4, 19.15], [-0.0, 7.31, 20.72], [1.58, 6.4, 22.28], [6.33, 7.3, 25.34], [1.59, 6.38, 26.91], [6.33, 7.31, 28.43], [0.0, 3.66, 6.77], [4.75, 4.57, 8.33], [0.0, 3.66, 9.89], [4.75, 4.57, 12.94], [6.33, 3.66, 14.51], [4.75, 4.57, 16.07], [6.33, 3.66, 19.15], [4.75, 4.57, 20.72], [6.33, 3.66, 22.28], [4.75, 4.56, 25.33], [6.33, 3.65, 26.89], [4.74, 4.56, 28.45], [4.75, 6.4, 6.77], [3.17, 7.31, 8.33], [4.75, 6.4, 9.89], [3.17, 7.31, 12.94], [4.75, 6.4, 14.51], [3.17, 7.31, 16.07], [4.75, 6.4, 19.15], [3.17, 7.31, 20.72], [4.75, 6.4, 22.28], [3.16, 7.31, 25.34], [4.74, 6.39, 26.89], [3.16, 7.31, 28.47], [3.17, 9.14, 6.77], [1.58, 10.06, 8.33], [3.17, 9.14, 9.89], [1.58, 10.06, 12.94], [3.17, 9.14, 14.51], [1.58, 10.06, 16.07], [3.17, 9.14, 19.15], [1.58, 10.06, 20.72], [3.17, 9.14, 22.28], [1.57, 10.05, 25.33], [3.15, 9.14, 26.9], [1.57, 10.06, 28.45], [0.0, 9.14, 6.77], [4.75, 10.06, 8.33], [0.0, 9.14, 9.89], [4.75, 10.06, 12.94], [6.33, 9.14, 14.51], [4.75, 10.06, 16.07], [6.33, 9.14, 19.15], [4.75, 10.06, 20.72], [6.33, 9.14, 22.28], [4.74, 10.05, 25.33], [6.33, 9.14, 26.89], [4.74, 10.05, 28.45], [3.3, 0.12, 46.99], [4.61, 1.96, 46.57], [1.57, 0.13, 46.52], [6.15, 3.78, 46.07], [4.72, 1.96, 44.2], [6.22, 0.13, 43.64], [3.02, 1.96, 43.56], [1.31, 1.95, 43.0], [6.14, 0.12, 41.2], [1.26, 1.96, 40.57], [4.43, 0.13, 40.57], [2.71, 3.8, 39.94], [1.07, 1.95, 38.13], [2.53, 0.13, 37.5], [5.69, 1.96, 37.5], [3.98, 1.97, 36.87], [2.45, 0.16, 35.1], [3.94, 1.97, 34.43], [0.73, 0.13, 34.53], [5.38, 3.82, 33.93], [4.05, 1.99, 32.02], [5.48, 0.14, 31.46], [2.29, 1.96, 31.69], [0.53, 1.94, 31.53], [3.3, 3.78, 46.99], [4.61, 5.62, 46.57], [1.57, 3.79, 46.52], [6.15, 7.44, 46.07], [4.72, 5.62, 44.2], [6.22, 3.78, 43.64], [3.02, 5.62, 43.56], [1.31, 5.61, 43.0], [6.14, 3.78, 41.2], [1.26, 5.62, 40.57], [4.43, 3.79, 40.57], [2.71, 7.46, 39.94], [1.07, 5.6, 38.13], [2.53, 3.79, 37.5], [5.69, 5.62, 37.5], [3.98, 5.63, 36.87], [2.46, 3.78, 35.1], [3.88, 5.63, 34.42], [0.74, 3.81, 34.55], [5.32, 7.46, 33.87], [3.93, 5.56, 32.02], [5.56, 3.8, 31.5], [2.18, 5.64, 31.63], [0.44, 5.7, 31.31], [3.3, 7.44, 46.99], [4.61, 9.27, 46.57], [1.57, 7.44, 46.52], [6.15, 0.13, 46.07], [4.72, 9.27, 44.2], [6.22, 7.44, 43.64], [3.02, 9.27, 43.56], [1.31, 9.27, 43.0], [6.14, 7.43, 41.2], [1.26, 9.28, 40.57], [4.43, 7.44, 40.57], [2.71, 0.14, 39.94], [1.07, 9.26, 38.13], [2.53, 7.45, 37.5], [5.69, 9.27, 37.5], [3.98, 9.29, 36.87], [2.4, 7.46, 35.09], [3.86, 9.29, 34.42], [0.69, 7.46, 34.5], [5.36, 0.11, 33.91], [3.91, 9.34, 32.02], [5.32, 7.45, 31.41], [2.16, 9.28, 31.63], [0.41, 9.22, 31.32]], "relaxed_positions_A": [[1.58, 0.91, 6.77], [6.33, 1.83, 8.33], [1.58, 0.91, 9.89], [0.0, 1.83, 12.94], [1.58, 0.91, 14.51], [0.0, 1.83, 16.07], [1.58, 0.91, 19.15], [0.0, 1.83, 20.72], [1.58, 0.91, 22.28], [6.33, 1.83, 25.34], [1.58, 0.9, 26.9], [6.32, 1.81, 28.45], [4.75, 0.91, 6.77], [3.17, 1.83, 8.33], [4.75, 0.91, 9.89], [3.17, 1.83, 12.94], [4.75, 0.91, 14.51], [3.17, 1.83, 16.07], [4.75, 0.91, 19.15], [3.17, 1.83, 20.72], [4.75, 0.91, 22.28], [3.15, 1.83, 25.34], [4.74, 0.91, 26.89], [3.16, 1.81, 28.48], [3.17, 3.66, 6.77], [1.58, 4.57, 8.33], [3.17, 3.66, 9.89], [1.58, 4.57, 12.94], [3.17, 3.66, 14.51], [1.58, 4.57, 16.07], [3.17, 3.66, 19.15], [1.58, 4.57, 20.72], [3.17, 3.66, 22.28], [1.58, 4.57, 25.35], [3.15, 3.64, 26.91], [1.58, 4.55, 28.49], [1.58, 6.4, 6.77], [6.33, 7.31, 8.33], [1.58, 6.4, 9.89], [0.0, 7.31, 12.94], [1.58, 6.4, 14.51], [0.0, 7.31, 16.07], [1.58, 6.4, 19.15], [0.0, 7.31, 20.72], [1.58, 6.4, 22.28], [6.34, 7.3, 25.37], [1.58, 6.38, 26.94], [6.34, 7.32, 28.48], [0.0, 3.66, 6.77], [4.75, 4.57, 8.33], [0.0, 3.66, 9.89], [4.75, 4.57, 12.94], [6.33, 3.66, 14.51], [4.75, 4.57, 16.07], [6.33, 3.66, 19.15], [4.75, 4.57, 20.72], [6.33, 3.66, 22.28], [4.74, 4.57, 25.36], [6.33, 3.65, 26.91], [4.74, 4.56, 28.48], [4.75, 6.4, 6.77], [3.17, 7.31, 8.33], [4.75, 6.4, 9.89], [3.17, 7.31, 12.94], [4.75, 6.4, 14.51], [3.17, 7.31, 16.07], [4.75, 6.4, 19.15], [3.17, 7.31, 20.72], [4.75, 6.4, 22.28], [3.16, 7.3, 25.37], [4.74, 6.4, 26.93], [3.16, 7.31, 28.51], [3.17, 9.14, 6.77], [1.58, 10.06, 8.33], [3.17, 9.14, 9.89], [1.58, 10.06, 12.94], [3.17, 9.14, 14.51], [1.58, 10.06, 16.07], [3.17, 9.14, 19.15], [1.58, 10.06, 20.72], [3.17, 9.14, 22.28], [1.58, 10.05, 25.34], [3.15, 9.14, 26.92], [1.58, 10.06, 28.48], [0.0, 9.14, 6.77], [4.75, 10.06, 8.33], [0.0, 9.14, 9.89], [4.75, 10.06, 12.94], [6.33, 9.14, 14.51], [4.75, 10.06, 16.07], [6.33, 9.14, 19.15], [4.75, 10.06, 20.72], [6.33, 9.14, 22.28], [4.74, 10.04, 25.35], [6.34, 9.14, 26.91], [4.75, 10.06, 28.47], [3.28, 0.13, 47.13], [4.59, 1.96, 46.7], [1.55, 0.13, 46.65], [6.14, 3.79, 46.21], [4.7, 1.96, 44.34], [6.2, 0.13, 43.78], [3.01, 1.96, 43.7], [1.29, 1.96, 43.14], [6.12, 0.12, 41.34], [1.25, 1.96, 40.71], [4.41, 0.13, 40.71], [2.7, 3.8, 40.08], [1.06, 1.95, 38.27], [2.52, 0.13, 37.64], [5.68, 1.96, 37.64], [3.96, 1.98, 37.01], [2.45, 0.15, 35.19], [3.91, 1.97, 34.58], [0.75, 0.13, 34.61], [5.38, 3.82, 34.04], [4.0, 1.99, 32.11], [5.48, 0.14, 31.63], [2.25, 1.97, 31.71], [0.52, 1.96, 31.38], [3.28, 3.78, 47.13], [4.59, 5.62, 46.7], [1.55, 3.79, 46.65], [6.14, 7.44, 46.21], [4.7, 5.62, 44.34], [6.2, 3.79, 43.78], [3.01, 5.62, 43.7], [1.29, 5.61, 43.14], [6.12, 3.78, 41.34], [1.25, 5.62, 40.71], [4.41, 3.79, 40.71], [2.7, 7.46, 40.08], [1.06, 5.61, 38.27], [2.52, 3.79, 37.64], [5.68, 5.62, 37.64], [3.96, 5.63, 37.01], [2.46, 3.79, 35.19], [3.87, 5.63, 34.56], [0.75, 3.81, 34.63], [5.35, 7.45, 33.95], [3.9, 5.58, 32.1], [5.52, 3.81, 31.67], [2.17, 5.65, 31.62], [0.44, 5.68, 31.18], [3.28, 7.44, 47.13], [4.59, 9.28, 46.7], [1.55, 7.45, 46.65], [6.14, 0.13, 46.21], [4.7, 9.27, 44.34], [6.2, 7.44, 43.78], [3.01, 9.28, 43.7], [1.29, 9.27, 43.14], [6.12, 7.44, 41.34], [1.25, 9.28, 40.71], [4.41, 7.45, 40.71], [2.7, 0.15, 40.08], [1.06, 9.26, 38.27], [2.52, 7.45, 37.64], [5.68, 9.28, 37.64], [3.96, 9.29, 37.01], [2.42, 7.46, 35.18], [3.88, 9.28, 34.56], [0.72, 7.46, 34.57], [5.38, 0.12, 34.01], [3.88, 9.32, 32.1], [5.35, 7.45, 31.56], [2.15, 9.27, 31.63], [0.42, 9.24, 31.2]], "largest_force_eV_per_A": 0.068}, "notes_on_the_results": {"warnings": ["In the slab of LaCuO₂, the elements' potentials have shifted from the bulk's by amounts that differ by 0.26 eV, and their mean places its edges."]}, "run_times": ["structure search with the learned potential PET-MAD and D3 (168 atoms): 165 s on 16 vCPUs (AMD EPYC).", "r²SCAN+rVV10 potentials and edges of a bulk crystal in our DFT code, 2 runs (4 to 6 atoms): 7 to 9 s each on 16 vCPUs (AMD EPYC, Intel Xeon).", "HSE06 band edges of a bulk crystal in our DFT code, 2 runs (4 to 6 atoms): 7 to 10 s each on 16 vCPUs (AMD EPYC).", "r²SCAN+rVV10 relaxation of a slab in our DFT code, 3 runs (72 to 168 atoms): 60 to 1,057 s each on 16 vCPUs (AMD EPYC).", "r²SCAN+rVV10 single point of a slab in our DFT code, 3 runs (72 to 168 atoms): 49 to 256 s each on 16 vCPUs (AMD EPYC, Intel Xeon)."]}